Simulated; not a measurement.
{"formula": "FrLuTe4", "space_group": "P4/nbm", "property": "orbital make-up of the electronic states", "method": {"name": "r²SCAN+rVV10, with Löwdin's projections of the states", "program": "our DFT code", "known_error": "In our tests on 61 crystals, our DFT code and VASP agreed within 0.05 eV on a centre and 1 point on a share nine times in ten, but another choice of orbitals often changes a share by 10 to 60% of itself, and typically moves a centre by 0.1 eV, or by 0.3 for an early metal's d and 0.7 for a metal's p."}, "notes": ["Our DFT code projects the states on free atoms' orbitals, made orthogonal by Löwdin's method, and our own script averages over energy, so counts and shares are approximate.", "A shell's centre is the mean energy of the middle 80% of its filled states, over all its element's atoms, and its marks are the means around their 10% and 90% points. Its count includes its share of the bonds, so a formally empty shell has one too.", "Energies are from the valence-band top, and states are counted down to −12 eV, or −17 for Lu 5d, Te 5s and Te 5p. A shell may have gaps between its marks, so its centre is a mean and needn't be a level. Weight in a distant band can pull a mark far out, and the centre too.", "The shares of the highest filled and the lowest empty state are means over any states that are degenerate with them. Those within 0.3 eV can differ, since a flatter band nearby can outweigh that state.", "The rest of the states lies in shells that aren't named, such as most elements' outer s, or in no orbital, as between the atoms. Most metals' empty p shells aren't projected on, so their neighbours' counts and shares take in part of that weight.", "The d shell of Lu is wide enough to take in part of the neighbours' states, so its weight in the filled states can be too high.", "r²SCAN puts Lu's filled 4f levels too high, so their centre is too shallow.", "These states are calculated without spin–orbit coupling, which would split Lu 4f and Te 5p.", "The remaining notes are on the crystal's structure and ground state.", "Nearly all the compounds of Fr from which the hull is built are copies of like elements' compounds, so a missing competing phase is likelier than usual."], "caution": "The crystal's structure or ground state is in some doubt; see the notes after the results.", "values": {"filled_shells": {"Lu 5d": {"electrons_per_atom": 2.0, "centre_eV": null, "lower_mark_eV": null, "upper_mark_eV": -1.4}, "Lu 4f": {"electrons_per_atom": 14.0, "centre_eV": -5.85, "lower_mark_eV": -5.9, "upper_mark_eV": -5.8}, "Te 5s": {"electrons_per_atom": 1.8, "centre_eV": -11.68, "lower_mark_eV": -13.1, "upper_mark_eV": -8.9}, "Te 5p": {"electrons_per_atom": 4.4, "centre_eV": -3.2, "lower_mark_eV": -5.8, "upper_mark_eV": -1.5}}, "shares_within_0.3_eV_of_the_valence_band_top_percent": {"Te 5p": 84, "Lu 5d": 15, "the rest": 1}, "shares_within_0.3_eV_of_the_conduction_band_bottom_percent": {"Te 5p": 65, "Lu 5d": 19, "Te 5s": 7, "the rest": 9}, "shares_of_the_highest_filled_state_percent": {"Te 5p": 84, "Lu 5d": 15, "the rest": 1}, "shares_of_the_lowest_empty_state_percent": {"Te 5p": 62, "Lu 5d": 21, "Te 5s": 11, "the rest": 6}}, "structure": {"origin_choice": 2, "cell": {"a": 6.795, "c": 9.526}, "sites": [["Fr", "2a", 0.25, 0.25, 0], ["Lu", "2b", 0.25, 0.25, 0.5], ["Te", "8m", 0.104, 0.896, 0.3139]], "relaxed_in": "r²SCAN+rVV10", "starting_structure": "a guess, made by putting other elements into another crystal's structure, with its cell estimated from like compounds, by learned potentials and a fit to DFT's volumes"}, "ground_state": {"method": "r²SCAN+rVV10", "program": "our DFT code", "energy_above_hull_meV_per_atom": 10, "magnetic_order": "none"}, "notes_on_the_results": {"notes": ["Part of Lu 5d lies far down, among the s bands, which pull its lower mark down to −11.5 eV, and can pull its centre too, which comes out at −3.89 eV, so neither is given as a value.", "The remaining notes are on the crystal's structure and ground state.", "In r²SCAN+rVV10, a gap as narrow as this crystal's is often half the real one, or less."]}, "run_times": {"this_property": ["Our DFT code, r²SCAN+rVV10 single point with density of states (12 atoms, 75 k-points, 384-point k-mesh for the density of states): 50 s on 16 vCPUs (Intel Xeon)."]}}